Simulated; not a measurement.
{"subject": "Segregation of H to the Σ3 (112)[1-10] symmetric tilt boundary of W (bcc)", "series": ["Guests at the Σ3 (112)[1-10] symmetric tilt boundary of W (bcc), in which the guest changes", "H at the grain boundaries of W (bcc), in which the boundary changes", "H at the Σ3 (112)[1-10] symmetric tilt boundary of bcc metals, in which the host changes"], "method": "Plane-wave PAW r²SCAN, at a cutoff of 510 eV, with no spin–orbit coupling, zero-point energy or entropy. The periodic cell has 120 sites and one guest for every 0.74 nm² of the boundary, 9.0 Å from its images. Its size is fixed, and its second boundary, whose atoms are held, is 13.0 Å away. The learned potential PET-MAD proposed forms at the boundary from 42 starts. r²SCAN relaxed 7 of those forms, mostly the likeliest to be lowest. The perfect crystal, in a cell of 128 sites, was searched likewise. The starts had the guest both on sites and in holes, and an atom that it replaces goes to the perfect crystal. A guest beside a vacancy wasn't tried, and a large one may lie lower there. Relaxations ran to 0.015 eV/Å, looser than the program's default, on 6 k-points with a Gaussian smearing of 0.25 eV. Each energy is a single point on 30 k-points, at a smearing of 0.15 eV, with a search for lower electronic states, extrapolated to no smearing. In those the program solves a few k-points and interpolates to the rest, which isn't its default, and the search's trials take a coarser mesh. The other cells' meshes are about as dense. The other methods are such single points on r²SCAN's lowest structures, scaled to their own volume of W: PBEsol (480 eV, lengths × 0.9952) and RPBE (480 eV, lengths × 1.0091). Neighbours are an element's atoms up to 1.25 times as far as its nearest. A segregation energy is a form's energy less that of the guest's lowest form in the perfect crystal, so a negative one means that the boundary binds it. Whether the guest would dissolve or precipitate isn't tested.", "known_errors": "In our tests on 14 cases in metals, twice the area moved the lowest segregation energy by 0.04 eV on average (6% of the mean size, and at most 0.20 eV), and the change in the work of separation by 0.05 eV on average (5% of the mean size, and at most 0.39 eV). Harder searches on other potentials found a form over 0.05 eV lower, in the bulk or at the boundary, in none of 40 random cases, and on the faces in 1 of 40.", "lab_check": "This sort missed its lab check, of segregation energies in metals. Differences between guests' enthalpies in one metal were off by 0.43 eV, or 139% of their measured size. The median of three of our higher-energy boundaries stood for a polycrystal. Ours is the lowest site's energy at 0 K, while a measurement is made hot, and averages over many sites.", "clean_boundary": {"method": "r²SCAN", "crystal": "bcc", "sigma": 3, "disorientation_deg": 60.0, "energy_J_m2": 0.831, "excess_volume_A": 0.09, "work_of_separation_J_m2": 6.65, "roomiest_hole_radius_A": 1.97, "roomiest_hole_radius_in_the_bulk_A": 1.77, "repeat_in_coincidence_cells": 1, "found_by": "A search of 3,727 trials on interatomic potentials, ranked by the learned PET-MAD, varied the grains' slide, the boundary's number of atoms and its repeat, at the crystal's composition. r²SCAN relaxed the lowest candidates, and this is the lowest of those that ended soundly, or the simplest that ties with it."}, "in_the_perfect_crystal": [{"form": "interstitial", "r²SCAN": {"nearest_site_of_the_clean_cell_A": 1.77, "guest_to_neighbours_A": {"W": [1.83, 1.83, 1.83, 1.83]}, "guest_Voronoi_volume_A3": 8.8, "largest_move_of_the_host_A": 0.06, "guest_Bader_charge_e": -0.59}}], "at_the_boundary": [{"form": "interstitial, on the plane", "such_places_per_nm2": 8.13, "r²SCAN": {"nearest_site_of_the_clean_cell_A": 1.91, "guest_to_neighbours_A": {"W": [1.96, 1.96, 2.03, 2.03, 2.06]}, "guest_Voronoi_volume_A3": 9.1, "largest_move_of_the_host_A": 0.05, "guest_Bader_charge_e": -0.49, "segregation_energy_eV": -0.65}}, {"form": "interstitial, on the plane", "such_places_per_nm2": 16.26, "r²SCAN": {"nearest_site_of_the_clean_cell_A": 1.76, "guest_to_neighbours_A": {"W": [1.84, 1.84, 1.85, 1.9]}, "guest_Voronoi_volume_A3": 9.4, "largest_move_of_the_host_A": 0.08, "guest_Bader_charge_e": -0.59, "segregation_energy_eV": -0.4}}, {"form": "interstitial, 1.0 Å from the plane", "such_places_per_nm2": 32.52, "r²SCAN": {"nearest_site_of_the_clean_cell_A": 1.76, "guest_to_neighbours_A": {"W": [1.85, 1.85, 1.85, 1.87]}, "guest_Voronoi_volume_A3": 9.1, "largest_move_of_the_host_A": 0.09, "guest_Bader_charge_e": -0.58, "segregation_energy_eV": -0.29}}, {"form": "interstitial, 1.3 Å from the plane", "such_places_per_nm2": 32.52, "r²SCAN": {"nearest_site_of_the_clean_cell_A": 1.74, "guest_to_neighbours_A": {"W": [1.82, 1.84, 1.86, 1.86]}, "guest_Voronoi_volume_A3": 9.2, "largest_move_of_the_host_A": 0.08, "guest_Bader_charge_e": -0.58, "segregation_energy_eV": -0.29}}, {"form": "interstitial, 1.6 Å from the plane", "such_places_per_nm2": 32.52, "r²SCAN": {"nearest_site_of_the_clean_cell_A": 1.74, "guest_to_neighbours_A": {"W": [1.83, 1.83, 1.86, 1.87]}, "guest_Voronoi_volume_A3": 8.9, "largest_move_of_the_host_A": 0.09, "guest_Bader_charge_e": -0.58, "segregation_energy_eV": -0.23}}, {"form": "interstitial, 2.3 Å from the plane", "such_places_per_nm2": 32.52, "r²SCAN": {"nearest_site_of_the_clean_cell_A": 1.74, "guest_to_neighbours_A": {"W": [1.82, 1.83, 1.83, 1.84]}, "guest_Voronoi_volume_A3": 8.8, "largest_move_of_the_host_A": 0.09, "guest_Bader_charge_e": -0.59, "segregation_energy_eV": -0.1}}], "lowest_form": {"segregation_energy_eV": {"r²SCAN": -0.65, "PBEsol": -0.67, "RPBE": -0.61}, "agreement": "The methods agree on the sign. In r²SCAN, PBEsol and RPBE the boundary binds the guest. They span 0.06 eV, or 9% of the largest."}, "cohesion": {"method": "The cell is parted at the weakest cut that was found for the clean boundary (others may be as weak) by 13 Å of vacuum, with a dipole correction, and relaxed. The change in the work of separation is the guest's energy on the faces less that in its lowest form at the boundary (Rice and Wang's measure), so a positive one strengthens it and a negative one embrittles it. This is ideal brittle parting, with no plasticity, and it matters only as far as the guest gathers there. r²SCAN relaxed 1 of the potential's forms on the faces.", "lab_check": "This sort passed its lab check, of the sign of a guest's effect on cohesion in metals. Most of those measurements are loose, and the size of the change is unchecked.", "with_the_guest_in_its_lowest_form_on_or_just_under_either_face": {"form": "added, 1.4 Å beyond the outermost plane of a face", "r²SCAN": {"guest_to_neighbours_A": {"W": [1.89, 1.89]}, "largest_move_of_the_host_A": 0.06, "guest_Bader_charge_e": -0.5, "change_in_work_function_eV": 0.08, "segregation_energy_eV": -2.01}, "change_in_work_of_separation_eV_per_guest": {"r²SCAN": -1.36, "PBEsol": -1.19, "RPBE": -1.31}, "at_this_coverage": {"r²SCAN": {"J_m2": -0.3, "percent_of_the_clean_work": -4.4}}, "agreement": "The methods agree on the sign. In r²SCAN, PBEsol and RPBE it lowers the work of separation of the boundary. They span 0.17 eV, or 13% of the largest."}, "with_the_guest_left_where_that_cut_finds_it": "the same form"}, "structure": {"about": "The lowest form at the boundary, relaxed in r²SCAN, in Å, from the guest outwards. The boundary is normal to z.", "cell": [[8.963, 0.0, 0.0], [4.482, 8.233, 0.0], [0.0, 0.0, 26.052]], "atoms": "H 0.00 0.00 0.00; W -0.23 1.35 -1.40; W -0.23 1.35 1.40; W -0.23 -1.46 1.39; W -0.23 -1.46 -1.39; W 2.03 0.37 0.00; W -2.48 0.38 0.00; W 2.02 -2.38 0.00; W 2.02 -0.52 2.64; W 2.02 -0.52 -2.64; W -2.47 -2.37 0.00; W -2.47 -0.52 2.64; W -2.47 -0.52 -2.64; W 2.01 3.13 0.00; W -0.23 0.40 -3.94; W -0.23 0.41 3.94; W -2.46 3.12 0.00; W 2.02 2.22 -2.64; W 2.02 2.22 2.64; W -2.47 2.22 -2.64; W -2.47 2.23 2.64; W -0.23 4.06 -1.37; W -0.23 4.07 1.37; W -0.23 -2.34 3.94; W -0.23 -2.34 -3.94; W 2.01 -3.27 2.64; W 2.01 -3.27 -2.64; W 4.26 1.31 -1.37; W 4.26 1.31 1.37; W -2.47 -3.27 2.64; W -2.47 -3.27 -2.64; W -0.23 3.15 -3.94; W -0.23 3.15 3.94; W -4.71 -1.43 1.37; W -4.71 -1.44 -1.37; W 2.01 1.32 -5.22; W 2.01 1.32 5.22; W 2.02 -1.43 5.22; W 2.02 -1.43 -5.22; W 4.26 0.40 -3.93; W 4.26 0.41 3.93; W -2.47 1.32 -5.22; W -2.47 1.32 5.22; W -2.47 -1.43 5.22; W -2.47 -1.43 -5.22; W 4.26 4.05 -1.37; W 4.26 4.05 1.37; W -0.23 -0.52 -6.52; W -0.23 -0.52 6.52; W -4.71 -2.34 3.93; W -4.71 -2.34 -3.93; W 4.26 3.15 -3.93; W 4.26 3.15 3.93; W -0.23 2.23 -6.52; W -0.23 2.23 6.52; W 2.01 4.06 -5.22; W 2.01 4.06 5.22; W -0.23 -3.26 6.52; W -0.23 -3.26 -6.52; W -4.71 -0.52 -6.52; W -4.71 -0.51 6.52; W 2.01 0.40 -7.81; W 2.01 0.40 7.81; W 4.25 2.23 -6.52; W 4.25 2.23 6.52; W -2.47 0.40 -7.81; W -2.47 0.40 7.81; W 2.01 -2.35 7.81; W 2.01 -2.35 -7.81; W -2.47 -2.35 7.81; W -2.47 -2.35 -7.81; W 2.01 3.14 -7.81; W 2.01 3.14 7.81; W -4.71 -3.26 6.52; W -4.71 -3.26 -6.52; W -2.47 3.14 -7.81; W -2.47 3.14 7.81; W -0.23 1.31 -9.10; W -0.23 1.31 9.10; W -0.23 -1.44 9.10; W -0.23 -1.44 -9.10; W 6.50 4.06 -5.22; W 6.50 4.06 5.22; W -0.23 4.05 -9.10; W -0.23 4.05 9.10; W 4.25 1.31 9.10; W 4.25 1.31 -9.10; W -4.71 -1.44 -9.10; W -4.71 -1.44 9.10; W 2.01 -0.51 -10.40; W 2.01 -0.51 10.40; W -2.47 -0.51 -10.40; W -2.47 -0.51 10.40; W 2.01 2.24 -10.40; W 2.01 2.24 10.40; W 4.25 4.05 -9.10; W 4.25 4.05 9.10; W -2.47 2.24 -10.40; W -2.47 2.24 10.40; W 2.01 -3.25 10.40; W 2.01 -3.25 -10.40; W -2.47 -3.25 -10.40; W -2.47 -3.25 10.40; W -0.23 0.40 -11.66; W -0.23 0.40 11.66; W -0.23 -2.34 -11.66; W -0.23 -2.34 11.66; W -0.23 3.15 -11.66; W -0.23 3.15 11.66; W 4.25 0.40 -11.66; W 4.25 0.40 11.66; W -4.71 -2.34 -11.66; W -4.71 -2.34 11.66; W 4.25 3.15 -11.66; W 4.25 3.15 11.66; W 2.01 1.34 -13.03; W 2.01 -1.41 -13.03; W -2.47 1.34 -13.03; W -2.47 -1.41 -13.03; W 2.01 4.08 -13.03; W 6.49 4.08 -13.03"}, "run_times": ["relaxations with the learned potential PET-MAD, which propose the guest's sites, 4 runs (120 to 128 atoms): 83 to 139 s each on 16 vCPUs (AMD EPYC, Intel Xeon).", "r²SCAN relaxation, 12 runs (120 to 129 atoms): 126 to 906 s each on 8 vCPUs (AMD EPYC, Intel Xeon).", "r²SCAN single point, with a search for lower electronic states, in the DFT code, 9 runs (120 to 129 atoms): 486 to 1,542 s each on 16 vCPUs (AMD EPYC, Intel Xeon).", "PBEsol stresses of the perfect crystal, for its lattice, in the DFT code (1 atoms): 4 s on 16 vCPUs (AMD EPYC).", "PBEsol single point, with a search for lower electronic states, in the DFT code, 5 runs (120 to 129 atoms): 15 to 38 s each on one H100.", "PBEsol single point, with a search for lower electronic states, in the DFT code (128 atoms): 142 s on 16 vCPUs (Intel Xeon).", "RPBE stresses of the perfect crystal, for its lattice, in the DFT code (1 atoms): 5 s on 16 vCPUs (AMD EPYC).", "RPBE single point, with a search for lower electronic states, in the DFT code, 6 runs (120 to 129 atoms): 15 to 51 s each on one H100.", "r²SCAN relaxation, 3 runs (120 to 121 atoms): 15 to 21 s each on one H100.", "r²SCAN single point, with a search for lower electronic states, in the DFT code, 2 runs (120 to 121 atoms): 83 to 156 s each on one H100."]}